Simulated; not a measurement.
{"property": "nucleation of a metal on a surface: a small cluster, flat against heaped", "metal": "Ni", "atoms": 2, "substrate": "bare MgO(100)", "series": ["Ni clusters on bare MgO(100), by the number of atoms", "Clusters of 2 atoms on bare MgO(100), by the metal", "Clusters of 2 Ni atoms, by the substrate"], "slab": "The slab was cut from the bulk crystal, with 3 planes, of which the lowest is held. Its back is bare and relaxed. Its cell has 96 atoms.", "method": "Plane-wave PAW DFT, with a dipole correction, a 2×2 k-mesh shifted off Γ and 0.03 eV of Gaussian smearing, from which the energies are extrapolated to none. r²SCAN+rVV10 (cutoff 570 eV) chose the structures. PBEsol (510 eV) and rev-vdW-DF2 (510 eV) relaxed those again wherever they give a value, with no wider search. All are on r²SCAN+rVV10's lattice. HSE06+D3(BJ) (510 eV) gives single points on r²SCAN+rVV10's structures. In the DFT code each final energy had a search for lower electronic states with collinear spins, which doesn't try every magnetic order. There is no spin–orbit, zero-point or thermal term, and no vibrations were calculated. The free atom is in each method's lowest state, which needn't be the real atom's.", "search": "The learned potentials PET-MAD-S v1.6.0 and PET-OMat-S v1.0.0 (with D3) and a third one relaxed 350 random, grown and altered starts, and any that split or came within 4.3 Å of its periodic image was dropped. r²SCAN+rVV10 at 450 eV on a 1×1 k-mesh shifted off Γ began to relax 14 of their low structures, and went on with 6, of which 3 had the full settings. A potential also chose some of the relaxations' steps, but every structure here ends on DFT's own forces (at most 0.06 eV/Å, or 0.08 in the other relaxed methods).", "definitions": "A cluster is heaped if an atom sits on top of others, or stands over 1.2 Å above one and clearly further from the slab, so an upright one counts. Any other is called flat, and can be tilted, puckered or even three-dimensional. Either may be a saddle. One under which a bond of the slab has parted counts apart, as reacted. Reactions, alloying and defects weren't searched for. But for their difference, the energies are of the lower of flat and heaped, and a positive binding is a gain.", "known_errors": "This method missed our own marks against measurements. In r²SCAN+rVV10, dimers' binding on metals had a median error of 47% (0.09 eV; always guessing the measured median gives 34%), too strong in 6 of 14, with the right sign in 10 of 11 changes over 0.1 eV. Lone atoms' binding, nearly all on metals, had a median error of 26% (0.53 eV; always guessing the measured median gives 15%), too strong in 21 of 26, with the right sign in 48 of 62 changes over 0.1 eV. Whether the flat cluster of six is the lower gave the observed wetting in 50 of 59 pairs, and wrongly said 'wets' in 9 and 'does not wet' in 0, while guessing that metals alone are wetted gets 50. No nitride, silica or passivated face was among these. A search of twice the effort from another seed, on 25 random pairs of this sort, ended over 0.1 eV lower for 8 of 129 structures and as much higher for 1 (by at most 1.2 eV, or 11% of that one's binding against free atoms). It found 6 forms that the first hadn't, and missed 3. With a denser mesh (and a metal one layer thicker) or a wider sheet, the binding per atom of 12 clusters of four against free atoms moved by at most 0.09 eV (2%). Heaped less flat moved by at most 0.11 eV (10% of its mean size), but for one case whose new search missed the lowest heap, by 2.0 eV.", "doubts": ["Some of these results are doubtful; see the notes after them."], "energies_eV": {"heaped less flat, for the whole cluster (positive if flat is lower)": {"r²SCAN+rVV10": 0.5, "PBEsol": 0.44, "rev-vdW-DF2": 0.25, "HSE06+D3(BJ)": 0.53}, "binding per atom, against lone adatoms": {"r²SCAN+rVV10": 0.81, "PBEsol": 0.64, "rev-vdW-DF2": 0.57, "HSE06+D3(BJ)": 0.72}, "binding of the last atom, against a lone adatom": {"r²SCAN+rVV10": 1.62, "PBEsol": 1.28, "rev-vdW-DF2": 1.14, "HSE06+D3(BJ)": 1.44}, "energy per atom over the bulk metal": {"r²SCAN+rVV10": 2.51, "PBEsol": 2.73, "rev-vdW-DF2": 2.5}, "binding per atom, against free atoms": {"r²SCAN+rVV10": 2.34, "PBEsol": 2.73, "rev-vdW-DF2": 2.37, "HSE06+D3(BJ)": 2.04}}, "agreement_on_the_sign": {"heaped less flat, for the whole cluster (positive if flat is lower)": "all 4 methods agree", "binding per atom, against lone adatoms": "all 4 methods agree"}, "structures_in_r²SCAN+rVV10": {"surface_cell_ang": [[11.87, 0.0], [0.0, 11.87]], "flat": {"shape": "a line", "raised_atoms": 0, "distances_between_neighbours_ang": [2.23], "each_atom's_nearest_in_the_slab_ang": ["O 1.90", "O 1.90"], "heights_over_the_clean_slab's_highest_atom_but_H_ang": [1.88, 1.88], "largest_move_of_a_slab_atom_but_H_ang": 0.14, "bader_charge_e": -0.26, "atoms'_Hirshfeld_moments_muB": [1.0, 1.0], "moment_of_the_cell_muB": 2.0, "highest_filled_and_lowest_empty_level_on_the_mesh_from_the_vacuum_eV": [-3.55, -2.44], "binding_within_the_cluster_lifted_off_and_frozen_eV": 2.0, "binding_of_that_frozen_cluster_to_the_slab_eV": 2.68, "distance_to_its_periodic_image_ang": 9.6, "atoms_from_its_middle_ang": ["Ni -1.11 0.00 0.00", "Ni 1.11 0.00 0.00"], "nearest_slab_atoms_ang": ["O -1.57 0.00 -1.84", "O 1.57 0.00 -1.84", "Mg 0.00 -1.60 -1.84", "Mg 0.00 1.60 -1.84", "Mg -3.01 -1.52 -1.91", "Mg -3.01 1.52 -1.91", "Mg 3.01 -1.52 -1.91", "Mg 3.01 1.52 -1.91"]}, "heaped": {"shape": "a line", "raised_atoms": 1, "distances_between_neighbours_ang": [2.08], "each_atom's_nearest_in_the_slab_ang": ["O 3.91", "O 1.84"], "heights_over_the_clean_slab's_highest_atom_but_H_ang": [3.86, 1.87], "largest_move_of_a_slab_atom_but_H_ang": 0.09, "bader_charge_e": -0.17, "atoms'_Hirshfeld_moments_muB": [1.3, 0.7], "moment_of_the_cell_muB": 2.0, "highest_filled_and_lowest_empty_level_on_the_mesh_from_the_vacuum_eV": [-4.09, -2.76], "binding_within_the_cluster_lifted_off_and_frozen_eV": 2.16, "binding_of_that_frozen_cluster_to_the_slab_eV": 2.03, "distance_to_its_periodic_image_ang": 11.6, "atoms_from_its_middle_ang": ["Ni 0.21 0.23 0.99", "Ni -0.21 -0.23 -0.99"], "nearest_slab_atoms_ang": ["O -0.36 -0.41 -2.82", "Mg 1.20 1.16 -2.86", "Mg -1.87 1.15 -2.88", "Mg 1.19 -1.92 -2.88", "Mg -1.87 -1.92 -2.89", "O -0.34 2.59 -2.88"]}}, "states_in_HSE06+D3(BJ)": {"flat": {"moment_of_the_cell_muB": 2.0, "highest_filled_and_lowest_empty_level_on_the_mesh_from_the_vacuum_eV": [-4.23, -1.84]}, "heaped": {"moment_of_the_cell_muB": 2.0, "highest_filled_and_lowest_empty_level_on_the_mesh_from_the_vacuum_eV": [-4.47, -1.52]}, "clean slab": {"band_edges_from_the_vacuum_on_a_2x2_mesh_through_Gamma_eV": [-6.11, -1.22]}, "D3's_part_of_heaped_less_flat_which_can_jump_with_coordination_eV": 0.17}, "lone_adatom": {"binding_against_the_free_atom_eV": {"r²SCAN+rVV10": 1.53, "PBEsol": 2.09, "rev-vdW-DF2": 1.8, "HSE06+D3(BJ)": 1.32}, "in_r²SCAN+rVV10": {"each_atom's_nearest_in_the_slab_ang": ["O 1.78"], "heights_over_the_clean_slab's_highest_atom_but_H_ang": [1.8], "largest_move_of_a_slab_atom_but_H_ang": 0.08, "bader_charge_e": -0.19, "atoms'_Hirshfeld_moments_muB": [0.0], "moment_of_the_cell_muB": 0.0, "highest_filled_and_lowest_empty_level_on_the_mesh_from_the_vacuum_eV": [-3.87, -2.31]}}, "free_atom's_unpaired_electrons": {"r²SCAN+rVV10": 2.0, "PBEsol": 2.0, "rev-vdW-DF2": 2.0, "HSE06+D3(BJ)": 2.0}, "bulk_metal_cohesive_energy_eV": {"r²SCAN+rVV10": 4.85, "PBEsol": 5.46, "rev-vdW-DF2": 4.88}, "clean_slab_in_r²SCAN+rVV10": {"band_edges_from_the_vacuum_on_a_2x2_mesh_through_Gamma_eV": [-5.46, -1.36]}, "notes_on_the_results": {"doubts": ["The program questioned the state or energy of the lone adatom in HSE06+D3(BJ) (dispersion_reference_change) and the free atom in rev-vdW-DF2 (unconfirmed_state)."]}, "run_times": ["relaxations with a learned potential, and not DFT, 5 runs (97 to 98 atoms): 1 to 7 s each on one shared H100.", "search for a cluster's structures on the learned potential PET-MAD-S v1.6.0, 2 runs (97 to 98 atoms): 231 to 328 s each on 8 vCPUs (AMD EPYC).", "search for a cluster's structures on the learned potential PET-OMat-S v1.0.0, 2 runs (97 to 98 atoms): 92 to 261 s each on 8 vCPUs (AMD EPYC, Intel Xeon).", "r²SCAN+rVV10 points of a first look at a cluster, in the DFT code, 6 runs (97 to 98 atoms): 160 to 576 s each on 8 vCPUs (AMD EPYC, AMD EPYC 9755).", "r²SCAN+rVV10 points of a first look at a cluster (first steps chosen on PET-MAD-S v1.6.0, corrected to them), in the DFT code, 7 runs (97 to 98 atoms): 195 to 1,054 s each on 8 vCPUs (AMD EPYC, Intel Xeon).", "r²SCAN+rVV10 points of a first look at a cluster (first steps chosen on PET-OMat-S v1.0.0, corrected to them), in the DFT code, 7 runs (97 to 98 atoms): 169 to 1,813 s each on 8 vCPUs (AMD EPYC, AMD EPYC 9755, Intel Xeon).", "r²SCAN+rVV10 points that relax a cluster (first steps chosen on PET-OMat-S v1.0.0, corrected to them), in the DFT code, 4 runs (97 to 98 atoms): 257 to 1,342 s each on 8 vCPUs (AMD EPYC 9755, Intel Xeon).", "r²SCAN+rVV10 points that relax a cluster, in the DFT code, 3 runs (98 atoms): 124 to 512 s each on 8 vCPUs (AMD EPYC, AMD EPYC 9755).", "r²SCAN+rVV10 points that relax a cluster (first steps chosen on PET-MAD-S v1.6.0, corrected to them), in the DFT code (98 atoms): 300 s on 8 vCPUs (Intel Xeon).", "r²SCAN+rVV10 points that relax a cluster, with the search for lower states (first steps chosen on PET-OMat-S v1.0.0, corrected to them), in the DFT code (98 atoms): 287 s on 16 vCPUs (AMD EPYC).", "r²SCAN+rVV10 points that relax a cluster, with the search for lower states, in the DFT code, 2 runs (98 atoms): 1,893 to 2,178 s each on 16 vCPUs (AMD EPYC, Intel Xeon Platinum 8488C).", "PBEsol points that relax a cluster, with the search for lower states (first steps chosen on PET-OMat-S v1.0.0, corrected to them), in the DFT code (98 atoms): 180 s on 16 vCPUs (AMD EPYC).", "rev-vdW-DF2 points that relax a cluster, with the search for lower states (first steps chosen on PET-OMat-S v1.0.0, corrected to them), in the DFT code (98 atoms): 248 s on 16 vCPUs (Intel Xeon).", "HSE06+D3(BJ) single point of a cluster on its slab, with the search for lower states, in the DFT code, 3 runs (97 to 98 atoms): 2,716 to 10,502 s each on 32 vCPUs (AMD EPYC 9755, Intel Xeon).", "r²SCAN+rVV10 single points of a cluster lifted off its slab, with the search for lower states, in the DFT code, 2 runs (2 atoms): 194 to 544 s each on 8 vCPUs (AMD EPYC 9755).", "PBEsol points that relax a cluster, with the search for lower states, in the DFT code (98 atoms): 1,031 s on 16 vCPUs (Intel Xeon).", "rev-vdW-DF2 points that relax a cluster, with the search for lower states, in the DFT code (98 atoms): 809 s on 16 vCPUs (Intel Xeon).", "r²SCAN+rVV10 relaxation of a clean slab (96 atoms): 110 s on 16 vCPUs (AMD EPYC).", "test of whether clusters break a slab's bonds, on the learned potential PET-MAD-S v1.6.0 (100 atoms): 144 s on 4 vCPUs (Intel Xeon).", "test of whether clusters break a slab's bonds, on the learned potential PET-OMat-S v1.0.0 (100 atoms): 68 s on 4 vCPUs (Intel Xeon).", "drawing of a cluster's random starts, 14 runs (97 to 102 atoms): 2 to 3 s each on 4 vCPUs (AMD EPYC, Intel Xeon).", "r²SCAN+rVV10 points that relax a cluster, with the search for lower states (first steps chosen on PET-MAD-S v1.6.0, corrected to them), in the DFT code (97 atoms): 5,951 s on 16 vCPUs (Intel Xeon 6975P-C).", "PBEsol relaxation of a clean slab, 2 runs (96 atoms): 14 to 66 s each on 16 vCPUs (AMD EPYC).", "PBEsol points that relax a cluster, with the search for lower states (first steps chosen on PET-MAD-S v1.6.0, corrected to them), in the DFT code (97 atoms): 216 s on 16 vCPUs (AMD EPYC).", "rev-vdW-DF2 relaxation of a clean slab, 2 runs (96 atoms): 28 to 109 s each on 16 vCPUs (AMD EPYC).", "rev-vdW-DF2 points that relax a cluster, with the search for lower states (first steps chosen on PET-MAD-S v1.6.0, corrected to them), in the DFT code (97 atoms): 357 s on 16 vCPUs (AMD EPYC).", "r²SCAN+rVV10 single point of a clean slab, with the search for lower states, in the DFT code (96 atoms): 92 s on 16 vCPUs (AMD EPYC).", "r²SCAN+rVV10 states of a free atom in the DFT code (1 atoms): 123 s on 8 vCPUs (AMD EPYC).", "r²SCAN+rVV10 relaxation of a bulk metal in the DFT code (1 atoms): 11 s on 8 vCPUs (AMD EPYC).", "r²SCAN+rVV10 single point of a clean slab, for its band edges, in the DFT code (96 atoms): 9 s on one H200.", "PBEsol single point of a clean slab, with the search for lower states, in the DFT code (96 atoms): 52 s on 16 vCPUs (AMD EPYC).", "PBEsol states of a free atom in the DFT code (1 atoms): 27 s on 8 vCPUs (AMD EPYC).", "PBEsol relaxation of a bulk metal in the DFT code (1 atoms): 9 s on 8 vCPUs (AMD EPYC).", "rev-vdW-DF2 single point of a clean slab, with the search for lower states, in the DFT code (96 atoms): 68 s on 16 vCPUs (AMD EPYC).", "rev-vdW-DF2 states of a free atom in the DFT code (1 atoms): 324 s on 8 vCPUs (AMD EPYC).", "rev-vdW-DF2 relaxation of a bulk metal in the DFT code (1 atoms): 10 s on 8 vCPUs (AMD EPYC).", "HSE06+D3(BJ) single point of a clean slab, with the search for lower states, in the DFT code (96 atoms): 44 s on one H200.", "HSE06+D3(BJ) states of a free atom in the DFT code (1 atoms): 253 s on 8 vCPUs (AMD EPYC).", "HSE06+D3(BJ) single point of a clean slab, for its band edges, in the DFT code (96 atoms): 10 s on one H100."]}